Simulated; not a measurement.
{"series": "Clusters of 5 atoms on bare AlN(10-10)", "what_changes": "the metal", "about": "These values are gathered from the members' own records, and the series may have further members that aren't given here. A pair of members is compared in the methods that have both. The methods disagree on it if two put it in opposite orders, each by more than any stated margin, and it's otherwise too close to tell if one is within that margin. Signs are counted likewise. A percentage is null where the mean size is within the margin. Agreement between methods doesn't show that they're right.", "quantities": [{"quantity": "heaped less flat, for the whole cluster (positive if flat is lower), in eV", "methods_and_checks": ["Slab DFT in our DFT code, on the lowest flat and heaped clusters that a search with learned potentials and DFT found. Each semilocal method relaxed those, and any hybrid's or VASP's values are single points. A positive binding is a gain. One that breaks or much stretches a bond of the slab counts as reacted, and is used only where no other was found, or where most clusters react. A cluster is heaped if an atom sits on top of others, or stands over 1.2 Å above one and clearly further from the slab, so an upright one counts. Any other is called flat, and can be tilted, puckered or even three-dimensional. Either may be a saddle. This method missed our own marks against measurements. In r²SCAN+rVV10, dimers' binding on metals had a median error of 47% (0.09 eV; always guessing the measured median gives 34%), too strong in 6 of 14, with the right sign in 10 of 11 changes over 0.1 eV. Lone atoms' binding, nearly all on metals, had a median error of 26% (0.53 eV; always guessing the measured median gives 15%), too strong in 21 of 26, with the right sign in 48 of 62 changes over 0.1 eV. Whether the flat cluster of six is the lower gave the observed wetting in 50 of 59 pairs, and wrongly said 'wets' in 9 and 'does not wet' in 0, while guessing that metals alone are wetted gets 50. No nitride, silica or passivated face was among these. The search can miss a form's lowest cluster, and the slab, its mesh or a sheet's cell can be too small. A search of twice the effort from another seed, on 25 random pairs whose surface mostly stays intact, ended over 0.1 eV lower for 8 of 129 structures and as much higher for 1 (by at most 1.2 eV, or 11% of that one's binding against free atoms). It found 6 forms that the first hadn't, and missed 3. With a denser mesh (and a metal one layer thicker) or a wider sheet, the binding per atom of 12 clusters of four against free atoms moved by at most 0.09 eV (2%). Heaped less flat moved by at most 0.11 eV (10% of its mean size), but for one case whose new search missed the lowest heap, by 2.0 eV."], "members": [{"member": "Co", "note": "In PBEsol and rev-vdW-DF2 its lone adatom is another, from a wider search. Its own record lists doubts.", "r²SCAN+rVV10": 0.54, "PBEsol": 0.56, "rev-vdW-DF2": 0.84}, {"member": "Cu", "r²SCAN+rVV10": 0.31, "PBEsol": 0.39, "rev-vdW-DF2": 0.25}, {"member": "Fe", "note": "In PBEsol and rev-vdW-DF2 its lone adatom is another, from a wider search. Its own record lists doubts.", "r²SCAN+rVV10": 0.77, "PBEsol": 0.57, "rev-vdW-DF2": 0.59}, {"member": "Ir", "note": "Its own record lists doubts.", "r²SCAN+rVV10": 0.0, "PBEsol": -0.33, "rev-vdW-DF2": -0.31}, {"member": "Mn", "r²SCAN+rVV10": 1.41, "PBEsol": 0.67, "rev-vdW-DF2": 0.78}, {"member": "Mo", "note": "Its own record lists doubts.", "r²SCAN+rVV10": 1.16, "PBEsol": 1.02, "rev-vdW-DF2": 0.94}, {"member": "Ni", "note": "In rev-vdW-DF2 its lone adatom is another, from a wider search. Its own record lists doubts.", "r²SCAN+rVV10": 0.63, "PBEsol": 0.23, "rev-vdW-DF2": 0.24}, {"member": "Pd", "note": "Its own record lists doubts.", "r²SCAN+rVV10": 0.04, "PBEsol": -0.03, "rev-vdW-DF2": 0.1}, {"member": "Pt", "note": "Its own record lists doubts.", "r²SCAN+rVV10": 0.23, "PBEsol": 0.18, "rev-vdW-DF2": 0.21}, {"member": "Re", "note": "In PBEsol and rev-vdW-DF2 its lone adatom is another, from a wider search. Its own record lists doubts.", "r²SCAN+rVV10": 0.26, "PBEsol": 0.12, "rev-vdW-DF2": 0.14}, {"member": "Rh", "note": "Its own record lists doubts.", "r²SCAN+rVV10": 0.18, "PBEsol": -0.06, "rev-vdW-DF2": 0.14}, {"member": "Ru", "note": "Its own record lists doubts.", "r²SCAN+rVV10": 0.22, "PBEsol": 0.37, "rev-vdW-DF2": 0.57}, {"member": "W", "note": "Its own record lists doubts.", "r²SCAN+rVV10": 0.54, "PBEsol": 0.54, "rev-vdW-DF2": 0.58}, {"member": "Zn", "r²SCAN+rVV10": 0.71, "PBEsol": 0.55, "rev-vdW-DF2": 0.35}], "agreement": {"margin": 0.05, "all methods": {"on_each_member's_sign": {"agree": 11, "disagree": 1, "too_close_to_tell": 2}, "on_each_pair's_order": {"agree": 63, "disagree": 11, "too_close_to_tell": 17}}, "PBEsol against r²SCAN+rVV10": {"on_each_member's_sign": {"agree": 11, "disagree": 1, "too_close_to_tell": 2}, "on_each_pair's_order": {"agree": 70, "disagree": 5, "too_close_to_tell": 16}, "mean_difference": -0.159, "mean_absolute_difference_as_percent_of_the_mean_size": 38.9, "mean_absolute_difference_in_changes_between_members_as_percent_of_their_mean_size": 53.5}, "rev-vdW-DF2 against r²SCAN+rVV10": {"on_each_member's_sign": {"agree": 12, "disagree": 0, "too_close_to_tell": 2}, "on_each_pair's_order": {"agree": 64, "disagree": 10, "too_close_to_tell": 17}, "mean_difference": -0.113, "mean_absolute_difference_as_percent_of_the_mean_size": 44.0, "mean_absolute_difference_in_changes_between_members_as_percent_of_their_mean_size": 66.0}}}, {"quantity": "binding per atom, against lone adatoms, in eV", "methods_and_checks": ["Slab DFT in our DFT code, on the lowest flat and heaped clusters that a search with learned potentials and DFT found. Each semilocal method relaxed those, and any hybrid's or VASP's values are single points. A positive binding is a gain. One that breaks or much stretches a bond of the slab counts as reacted, and is used only where no other was found, or where most clusters react. A cluster is heaped if an atom sits on top of others, or stands over 1.2 Å above one and clearly further from the slab, so an upright one counts. Any other is called flat, and can be tilted, puckered or even three-dimensional. Either may be a saddle. This method missed our own marks against measurements. In r²SCAN+rVV10, dimers' binding on metals had a median error of 47% (0.09 eV; always guessing the measured median gives 34%), too strong in 6 of 14, with the right sign in 10 of 11 changes over 0.1 eV. Lone atoms' binding, nearly all on metals, had a median error of 26% (0.53 eV; always guessing the measured median gives 15%), too strong in 21 of 26, with the right sign in 48 of 62 changes over 0.1 eV. Whether the flat cluster of six is the lower gave the observed wetting in 50 of 59 pairs, and wrongly said 'wets' in 9 and 'does not wet' in 0, while guessing that metals alone are wetted gets 50. No nitride, silica or passivated face was among these. The search can miss a form's lowest cluster, and the slab, its mesh or a sheet's cell can be too small. A search of twice the effort from another seed, on 25 random pairs whose surface mostly stays intact, ended over 0.1 eV lower for 8 of 129 structures and as much higher for 1 (by at most 1.2 eV, or 11% of that one's binding against free atoms). It found 6 forms that the first hadn't, and missed 3. With a denser mesh (and a metal one layer thicker) or a wider sheet, the binding per atom of 12 clusters of four against free atoms moved by at most 0.09 eV (2%). Heaped less flat moved by at most 0.11 eV (10% of its mean size), but for one case whose new search missed the lowest heap, by 2.0 eV."], "members": [{"member": "Co", "note": "In PBEsol and rev-vdW-DF2 its lone adatom is another, from a wider search. Its own record lists doubts.", "r²SCAN+rVV10": 0.83, "PBEsol": 0.96, "rev-vdW-DF2": 0.99}, {"member": "Cu", "r²SCAN+rVV10": 0.72, "PBEsol": 0.82, "rev-vdW-DF2": 0.72}, {"member": "Fe", "note": "In PBEsol and rev-vdW-DF2 its lone adatom is another, from a wider search. Its own record lists doubts.", "r²SCAN+rVV10": 0.82, "PBEsol": 1.21, "rev-vdW-DF2": 1.14}, {"member": "Ir", "note": "Its own record lists doubts.", "r²SCAN+rVV10": 1.63, "PBEsol": 1.71, "rev-vdW-DF2": 1.67}, {"member": "Mn", "r²SCAN+rVV10": 0.5, "PBEsol": 0.76, "rev-vdW-DF2": 0.6}, {"member": "Mo", "note": "Its own record lists doubts.", "r²SCAN+rVV10": 1.73, "PBEsol": 2.07, "rev-vdW-DF2": 2.01}, {"member": "Ni", "note": "In rev-vdW-DF2 its lone adatom is another, from a wider search. Its own record lists doubts.", "r²SCAN+rVV10": 0.88, "PBEsol": 0.92, "rev-vdW-DF2": 0.8}, {"member": "Pd", "note": "Its own record lists doubts.", "r²SCAN+rVV10": 0.52, "PBEsol": 0.53, "rev-vdW-DF2": 0.44}, {"member": "Pt", "note": "Its own record lists doubts.", "r²SCAN+rVV10": 0.82, "PBEsol": 0.86, "rev-vdW-DF2": 0.74}, {"member": "Re", "note": "In PBEsol and rev-vdW-DF2 its lone adatom is another, from a wider search. Its own record lists doubts.", "r²SCAN+rVV10": 2.46, "PBEsol": 2.6, "rev-vdW-DF2": 2.57}, {"member": "Rh", "note": "Its own record lists doubts.", "r²SCAN+rVV10": 0.92, "PBEsol": 0.94, "rev-vdW-DF2": 0.93}, {"member": "Ru", "note": "Its own record lists doubts.", "r²SCAN+rVV10": 1.51, "PBEsol": 1.54, "rev-vdW-DF2": 1.53}, {"member": "W", "note": "Its own record lists doubts.", "r²SCAN+rVV10": 2.28, "PBEsol": 2.49, "rev-vdW-DF2": 2.45}, {"member": "Zn", "r²SCAN+rVV10": 0.25, "PBEsol": 0.25, "rev-vdW-DF2": 0.13}], "agreement": {"margin": 0.04, "all methods": {"on_each_member's_sign": {"agree": 14, "disagree": 0}, "on_each_pair's_order": {"agree": 81, "disagree": 4, "too_close_to_tell": 6}}, "PBEsol against r²SCAN+rVV10": {"on_each_member's_sign": {"agree": 14, "disagree": 0}, "on_each_pair's_order": {"agree": 81, "disagree": 2, "too_close_to_tell": 8}, "mean_difference": 0.128, "mean_absolute_difference_as_percent_of_the_mean_size": 11.3, "mean_absolute_difference_in_changes_between_members_as_percent_of_their_mean_size": 18.6}, "rev-vdW-DF2 against r²SCAN+rVV10": {"on_each_member's_sign": {"agree": 14, "disagree": 0}, "on_each_pair's_order": {"agree": 81, "disagree": 4, "too_close_to_tell": 6}, "mean_difference": 0.0607, "mean_absolute_difference_as_percent_of_the_mean_size": 9.9, "mean_absolute_difference_in_changes_between_members_as_percent_of_their_mean_size": 20.8}}}, {"quantity": "energy per atom over the bulk metal, in eV", "methods_and_checks": ["Slab DFT in our DFT code, on the lowest flat and heaped clusters that a search with learned potentials and DFT found. Each semilocal method relaxed those, and any hybrid's or VASP's values are single points. A positive binding is a gain. One that breaks or much stretches a bond of the slab counts as reacted, and is used only where no other was found, or where most clusters react. A cluster is heaped if an atom sits on top of others, or stands over 1.2 Å above one and clearly further from the slab, so an upright one counts. Any other is called flat, and can be tilted, puckered or even three-dimensional. Either may be a saddle. This method missed our own marks against measurements. In r²SCAN+rVV10, dimers' binding on metals had a median error of 47% (0.09 eV; always guessing the measured median gives 34%), too strong in 6 of 14, with the right sign in 10 of 11 changes over 0.1 eV. Lone atoms' binding, nearly all on metals, had a median error of 26% (0.53 eV; always guessing the measured median gives 15%), too strong in 21 of 26, with the right sign in 48 of 62 changes over 0.1 eV. Whether the flat cluster of six is the lower gave the observed wetting in 50 of 59 pairs, and wrongly said 'wets' in 9 and 'does not wet' in 0, while guessing that metals alone are wetted gets 50. No nitride, silica or passivated face was among these. The search can miss a form's lowest cluster, and the slab, its mesh or a sheet's cell can be too small. A search of twice the effort from another seed, on 25 random pairs whose surface mostly stays intact, ended over 0.1 eV lower for 8 of 129 structures and as much higher for 1 (by at most 1.2 eV, or 11% of that one's binding against free atoms). It found 6 forms that the first hadn't, and missed 3. With a denser mesh (and a metal one layer thicker) or a wider sheet, the binding per atom of 12 clusters of four against free atoms moved by at most 0.09 eV (2%). Heaped less flat moved by at most 0.11 eV (10% of its mean size), but for one case whose new search missed the lowest heap, by 2.0 eV."], "members": [{"member": "Co", "note": "In PBEsol and rev-vdW-DF2 its lone adatom is another, from a wider search. Its own record lists doubts.", "r²SCAN+rVV10": 1.35, "PBEsol": 1.54, "rev-vdW-DF2": 1.37}, {"member": "Cu", "r²SCAN+rVV10": 0.92, "PBEsol": 0.86, "rev-vdW-DF2": 0.74}, {"member": "Fe", "note": "In PBEsol and rev-vdW-DF2 its lone adatom is another, from a wider search. Its own record lists doubts.", "r²SCAN+rVV10": 1.34, "PBEsol": 1.49, "rev-vdW-DF2": 1.35}, {"member": "Ir", "note": "Its own record lists doubts.", "r²SCAN+rVV10": 2.11, "PBEsol": 2.15, "rev-vdW-DF2": 2.0}, {"member": "Mo", "note": "Its own record lists doubts.", "r²SCAN+rVV10": 2.07, "PBEsol": 2.11, "rev-vdW-DF2": 1.99}, {"member": "Ni", "note": "In rev-vdW-DF2 its lone adatom is another, from a wider search. Its own record lists doubts.", "r²SCAN+rVV10": 1.13, "PBEsol": 1.2, "rev-vdW-DF2": 1.07}, {"member": "Pd", "note": "Its own record lists doubts.", "r²SCAN+rVV10": 0.87, "PBEsol": 0.85, "rev-vdW-DF2": 0.74}, {"member": "Pt", "note": "Its own record lists doubts.", "r²SCAN+rVV10": 1.05, "PBEsol": 1.09, "rev-vdW-DF2": 0.96}, {"member": "Re", "note": "In PBEsol and rev-vdW-DF2 its lone adatom is another, from a wider search. Its own record lists doubts.", "r²SCAN+rVV10": 2.77, "PBEsol": 2.78, "rev-vdW-DF2": 2.62}, {"member": "Rh", "note": "Its own record lists doubts.", "r²SCAN+rVV10": 1.51, "PBEsol": 1.65, "rev-vdW-DF2": 1.51}, {"member": "Ru", "note": "Its own record lists doubts.", "r²SCAN+rVV10": 2.13, "PBEsol": 2.23, "rev-vdW-DF2": 2.06}, {"member": "W", "note": "Its own record lists doubts.", "r²SCAN+rVV10": 2.79, "PBEsol": 2.69, "rev-vdW-DF2": 2.53}, {"member": "Zn", "r²SCAN+rVV10": 0.36, "PBEsol": 0.36, "rev-vdW-DF2": 0.23}], "agreement": {"margin": 0.04, "all methods": {"on_each_member's_sign": {"agree": 13, "disagree": 0}, "on_each_pair's_order": {"agree": 73, "disagree": 0, "too_close_to_tell": 5}}, "PBEsol against r²SCAN+rVV10": {"on_each_member's_sign": {"agree": 13, "disagree": 0}, "on_each_pair's_order": {"agree": 73, "disagree": 0, "too_close_to_tell": 5}, "mean_difference": 0.0462, "mean_absolute_difference_as_percent_of_the_mean_size": 4.7, "mean_absolute_difference_in_changes_between_members_as_percent_of_their_mean_size": 11.3}, "rev-vdW-DF2 against r²SCAN+rVV10": {"on_each_member's_sign": {"agree": 13, "disagree": 0}, "on_each_pair's_order": {"agree": 73, "disagree": 0, "too_close_to_tell": 5}, "mean_difference": -0.0946, "mean_absolute_difference_as_percent_of_the_mean_size": 6.3, "mean_absolute_difference_in_changes_between_members_as_percent_of_their_mean_size": 10.5}}}]}